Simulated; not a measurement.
{"material": "Fm-3m CaF₂(111) on Pnma SrGd₂O₄(001)", "family": "junctions of semiconductors and insulators", "design": {"substrate": "SrGd2O4", "film": "CaF2", "fit": 1}, "method": "One abrupt interface between two stoichiometric slabs in vacuum, at 0 K, with the film strained to the substrate. Indices are on the axes of each space group's standard setting. Each crystal was relaxed beforehand in r²SCAN+rVV10 in VASP. The learned potential PET-MAD ranked its faces and endings, and with D3 chose the arrangement, and but for magnetic metals and some other magnets set the film's thinning and inner displacements and each slab's far face, which DFT holds as they are. r²SCAN+rVV10 in our DFT code (PAW, 480 eV, dipole correction) relaxed up to 6 Å on each side of the interface, and the same atoms of each slab alone, for up to three pairs of endings. The values are those of the pair with the highest work of separation less the cost of its two cuts, which is the potential's less what the bare slabs gain in DFT. Band edges are those of the unstrained bulk crystals in HSE06, plus any spin–orbit shift from r²SCAN in VASP, lined up by the atoms' potentials in each slab's middle, and followed to the interface along any field there.", "check_against_measurements": {"summary": "The valence offsets were compared with published measurements on 103 pairs, whatever face was measured, and the conduction offsets on 40, many of them derived from measured gaps. They were 0.91 and 0.93 eV off (root mean square). Half of the valence offsets were within 0.38 eV, but 19 missed by over 1 eV, and the worst by 3.9 eV. Sorted afterwards, those with a face that is said to be made neutral by a partly filled plane, or with a warning of a field, did no better than predicting no change, and those with a gap of over 6 eV were about 1.2 eV off. The work and the dipole are unchecked. About a fifth of the library was added after this comparison: most of its magnets, ordered alloys and semimetals, every crystal of over 24 atoms, and those with Pr, Nd or a noble gas.", "properties": {"valence offset": {"bar": "missed, with a mean error in a change of 0.92 eV, against a bar of 0.35 and 1.76 for predicting no change", "least_change_taken_as_resolved": "0.95 eV"}, "conduction offset": {"bar": "missed, with a mean error in a change of 0.70 eV, against a bar of 0.35 and 1.42 for predicting no change", "least_change_taken_as_resolved": "0.95 eV"}}}, "known_limit": "Where our DFT code holds a lanthanide's 4f shell in the core, it uses pslibrary's PAW files with an added f projector. That projector was set by agreement with VASP, so a repeat in VASP isn't wholly independent. Our DFT code often warns that a k-mesh, which is shifted off Γ, lacks the crystal's symmetry. For 107 bulk crystals with that warning, the HSE06 gaps were within 0.1 eV of VASP's. Its effect on the slabs is untested.", "warnings": ["The 4f electrons of Gd are held in the core, as for a trivalent atom, by pslibrary's PAW files with an added f projector that was set by agreement with VASP.", "Only those faces of SrGd₂O₄ that have small cells were tried, so it may have one of lower energy.", "Nothing tests how far the two crystals would react in time, or whether this interface could be grown. Other faces, endings or oxygen contents can give very different values."], "caution": "Some of these results are doubtful; see the notes after them.", "substrate": {"formula": "SrGd2O4", "space_group": "Pnma", "lattice_lengths_A": [10.054, 3.45, 11.98], "face": "(001)", "cells_in_the_ending": 1, "outer_planes_before_relaxing": "O, O at 0.4 Å, Sr at 0.8 Å, Gd₂ at 1.3 Å", "on_the_relaxed_bare_face": "each element's outermost atom lies at a depth of 0.0 Å for O, 0.8 Å for Sr and 0.9 Å for Gd", "hse06_gap_eV": 5.09, "r2scan_rvv10_gap_without_spin_orbit_coupling_eV": 4.07, "spin_orbit_coupling_included": true, "bare_ionisation_energy_eV": 6.23, "bare_electron_affinity_eV": 1.14}, "film": {"formula": "CaF2", "space_group": "Fm-3m", "lattice_lengths_A": [5.427, 5.427, 5.427], "face": "(111)", "cells_in_the_ending": 1, "outer_planes_before_relaxing": "F, Ca at 0.8 Å, F at 1.6 Å", "on_the_relaxed_bare_face": "each element's outermost atom lies at a depth of 0.0 Å for F and 0.7 Å for Ca", "note": "The lattice lengths are the unstrained crystal's, and the bare levels the strained film's.", "hse06_gap_eV": 9.49, "r2scan_rvv10_gap_without_spin_orbit_coupling_eV": 7.94, "spin_orbit_coupling_included": false, "bare_ionisation_energy_eV": 9.38, "bare_electron_affinity_eV": -0.12}, "fit": "5 cells of CaF₂(111) on 2 of SrGd₂O₄(001), with [1-21] along [010], in 69.4 Å² and 202 atoms; the film is strained by +4.8% and +3.8% in the plane and −4.0% along its normal", "values": {"valence_offset_eV": -3.33, "conduction_offset_eV": 1.08, "work_of_separation_J_per_m2": 1.06, "shortest_distance_across_A": 2.24, "interface_dipole_eV": -0.18, "alignment": "straddling (type I), with the lower conduction edge in SrGd₂O₄ and the higher valence edge in SrGd₂O₄"}, "standard_errors": {}, "definitions": {"valence_offset_eV": "The film's valence edge less the substrate's.", "conduction_offset_eV": "The film's conduction edge less the substrate's.", "work_of_separation_J_per_m2": "The energy to part the interface into two relaxed slabs, with the film still strained.", "shortest_distance_across_A": "The shortest distance between an atom of the substrate and one of the film.", "interface_dipole_eV": "How far joining raises the film's levels against the substrate's, from where a common vacuum level puts them."}, "search": ["the learned potential PET-MAD, with D3's dispersion, relaxed 32 placings, and has a work of separation of 1.26 J/m² for this one", "SrGd₂O₄ ends, before relaxing and in one cell of its face, in O, O at 0.4 Å, Sr at 0.8 Å, Gd₂ at 1.3 Å", "CaF₂ ends, before relaxing and in one cell of its face, in F, Ca at 0.8 Å, F at 1.6 Å", "the potential has no spin, and was given Y in place of Gd"], "other_endings": [], "bonding": "shortest distance across 2.24 Å (Ca–O, the film's atom first); contacts within 1.17 times their covalent radii and 0.7 Å of both atoms' shortest: Ca–O 4.3 per nm² at 2.24–2.39 Å, F–Gd 2.9 per nm² at 2.27–2.48 Å, F–Sr 7.2 per nm² at 2.37–2.55 Å", "structure": {"cell_A": [[-6.901, 0.0, 0.0], [-3.45, -10.054, 0.0], [0.0, 0.0, 53.76]], "symbols": "O O Sr Gd Gd O O O O Gd Gd Sr O O O O Sr Gd Gd O O O O Gd Gd Sr O O O O Sr Gd Gd O O O O Gd Gd Sr O O O O Sr Gd Gd O O O O Gd Gd Sr O O O O Sr Gd Gd O O O O Gd Gd Sr O O O O Sr Gd Gd O O O O Gd Gd Sr O O O O Sr Gd Gd O O O O Gd Gd Sr O O O O Sr Gd Gd O O O O Gd Gd Sr O O F Ca F F Ca F F Ca F F Ca F F Ca F F Ca F F Ca F F Ca F F Ca F F Ca F F Ca F F Ca F F Ca F F Ca F F Ca F F Ca F F Ca F F Ca F F Ca F F Ca F F Ca F F Ca F F Ca F F Ca F F Ca F F Ca F F Ca F F Ca F F Ca F F Ca F", "substrate_atoms": 112, "positions_from_the_learned_potential_A": [[-6.04, -4.76, 6.52], [-4.31, -7.88, 7.15], [-6.04, -2.56, 7.28], [-4.31, -5.68, 7.44], [-6.04, -9.07, 7.64], [-4.31, -0.7, 7.74], [-4.31, -3.58, 8.76], [-6.04, -6.24, 9.13], [-6.04, -9.35, 9.78], [-4.31, -0.83, 10.16], [-6.04, -4.28, 10.21], [-4.31, -7.46, 10.54], [-6.04, -2.1, 10.97], [-4.31, -4.92, 11.41], [-4.31, -9.95, 12.21], [-6.04, -7.18, 12.65], [-4.31, -2.51, 13.01], [-6.04, -9.31, 13.46], [-4.31, -5.86, 13.48], [-6.04, -4.3, 13.85], [-6.04, -1.31, 14.59], [-4.31, -8.74, 15.02], [-4.31, -5.76, 15.75], [-6.04, -4.19, 16.13], [-4.31, -0.75, 16.15], [-6.04, -7.54, 16.59], [-4.31, -2.87, 16.95], [-6.04, -0.11, 17.4], [-6.04, -5.13, 18.2], [-4.31, -7.9, 18.64], [-6.04, -2.51, 19.0], [-4.31, -5.77, 19.45], [-6.04, -9.22, 19.47], [-4.31, -0.73, 19.84], [-4.31, -3.72, 20.58], [-6.04, -6.34, 21.01], [-6.04, -9.33, 21.74], [-4.31, -0.83, 22.12], [-6.04, -4.28, 22.14], [-4.31, -7.54, 22.58], [-6.04, -2.15, 22.94], [-4.31, -4.92, 23.39], [-4.3, -9.95, 24.12], [-6.05, -7.19, 24.63], [-4.33, -2.51, 25.02], [-6.03, -9.35, 25.37], [-4.33, -5.85, 25.43], [-6.05, -4.29, 25.79], [-6.0, -1.26, 26.49], [-4.29, -8.82, 26.87], [-4.38, -5.76, 27.65], [-6.09, -4.23, 28.02], [-4.28, -0.77, 28.14], [-6.01, -7.71, 28.37], [-4.42, -2.93, 28.73], [-6.03, -0.1, 29.41], [-2.59, -4.76, 6.52], [-7.76, -7.88, 7.15], [-2.59, -2.56, 7.28], [-7.76, -5.68, 7.44], [-9.49, -9.07, 7.64], [-0.86, -0.7, 7.74], [-7.76, -3.58, 8.76], [-2.59, -6.24, 9.13], [-9.49, -9.35, 9.78], [-0.86, -0.83, 10.16], [-2.59, -4.28, 10.21], [-7.76, -7.46, 10.54], [-2.59, -2.1, 10.97], [-7.76, -4.92, 11.41], [-7.76, -9.95, 12.21], [-2.59, -7.18, 12.65], [-0.86, -2.51, 13.01], [-9.49, -9.31, 13.46], [-7.76, -5.86, 13.48], [-2.59, -4.3, 13.85], [-2.59, -1.31, 14.59], [-7.76, -8.74, 15.02], [-7.76, -5.76, 15.75], [-2.59, -4.19, 16.13], [-0.86, -0.75, 16.15], [-9.49, -7.54, 16.59], [-7.76, -2.87, 16.95], [-2.59, -0.11, 17.4], [-2.59, -5.13, 18.2], [-7.76, -7.9, 18.64], [-2.59, -2.51, 19.0], [-7.76, -5.77, 19.45], [-9.49, -9.22, 19.47], [-0.86, -0.73, 19.84], [-7.76, -3.72, 20.58], [-2.59, -6.34, 21.01], [-9.49, -9.33, 21.74], [-0.86, -0.83, 22.12], [-2.59, -4.28, 22.14], [-7.76, -7.54, 22.58], [-2.59, -2.15, 22.94], [-7.76, -4.92, 23.39], [-7.76, -9.93, 24.11], [-2.59, -7.17, 24.64], [-0.87, -2.52, 25.04], [-9.48, -9.33, 25.38], [-7.77, -5.85, 25.43], [-2.61, -4.31, 25.82], [-2.61, -1.28, 26.5], [-7.75, -8.83, 26.9], [-7.72, -5.79, 27.64], [-2.65, -4.13, 28.04], [-0.8, -0.78, 28.06], [-9.44, -7.5, 28.37], [-7.79, -2.94, 28.48], [-2.5, -0.11, 29.29], [-5.13, -2.7, 47.24], [-6.29, -4.71, 46.51], [-7.43, -2.7, 45.78], [-6.29, -4.71, 44.23], [-7.45, -2.7, 43.51], [-5.15, -2.7, 42.79], [-7.46, -2.7, 41.2], [-5.16, -2.7, 40.49], [-6.31, -4.71, 39.78], [-5.16, -2.7, 38.19], [-6.31, -4.71, 37.48], [-7.46, -2.7, 36.77], [-6.3, -4.69, 35.14], [-7.42, -2.67, 34.46], [-5.08, -2.73, 33.64], [-7.14, -2.51, 31.94], [-4.93, -2.91, 31.24], [-6.16, -4.83, 30.4], [-1.68, -4.71, 47.24], [-2.83, -6.72, 46.51], [-3.98, -4.71, 45.78], [-2.84, -6.72, 44.23], [-4.0, -4.71, 43.51], [-1.7, -4.71, 42.79], [-4.01, -4.71, 41.2], [-1.71, -4.71, 40.49], [-2.86, -6.72, 39.78], [-1.71, -4.71, 38.19], [-2.86, -6.72, 37.48], [-4.01, -4.71, 36.77], [-2.82, -6.71, 35.15], [-3.97, -4.67, 34.5], [-1.69, -4.54, 33.72], [-4.02, -4.88, 32.2], [-8.32, -4.53, 31.49], [-2.53, -5.44, 29.85], [-8.58, -8.73, 47.24], [-6.29, -0.69, 46.51], [-3.98, -8.73, 45.78], [-6.29, -0.69, 44.23], [-4.0, -8.73, 43.51], [-8.6, -8.73, 42.79], [-4.01, -8.73, 41.2], [-8.61, -8.73, 40.49], [-6.31, -0.69, 39.78], [-8.61, -8.73, 38.19], [-6.31, -0.69, 37.48], [-4.01, -8.73, 36.77], [-6.32, -0.7, 35.13], [-4.04, -8.76, 34.51], [-8.7, -8.75, 33.61], [-4.25, -8.88, 32.2], [-8.99, -9.05, 31.33], [-4.24, -7.63, 30.02], [-5.13, -6.72, 47.24], [-6.29, -8.74, 46.51], [-7.43, -6.72, 45.78], [-6.29, -8.73, 44.23], [-7.45, -6.72, 43.51], [-5.15, -6.72, 42.79], [-7.46, -6.72, 41.2], [-5.16, -6.72, 40.49], [-6.31, -8.73, 39.78], [-5.16, -6.72, 38.19], [-6.31, -8.73, 37.48], [-7.46, -6.72, 36.77], [-6.36, -8.78, 35.14], [-7.48, -6.73, 34.52], [-5.15, -6.78, 33.87], [-7.39, -6.47, 32.3], [-5.26, -6.64, 31.66], [-7.67, -7.81, 30.09], [-1.68, -0.69, 47.24], [-2.83, -2.7, 46.51], [-3.98, -0.69, 45.78], [-2.84, -2.7, 44.23], [-4.0, -0.69, 43.51], [-1.7, -0.69, 42.79], [-4.01, -0.69, 41.2], [-1.71, -0.69, 40.49], [-2.86, -2.7, 39.78], [-1.71, -0.69, 38.19], [-2.86, -2.7, 37.48], [-4.01, -0.69, 36.77], [-2.87, -2.69, 35.2], [-4.03, -0.73, 34.46], [-1.8, -0.8, 33.68], [-4.17, -0.68, 31.98], [-1.89, -0.77, 31.37], [-2.73, -2.79, 31.09]], "relaxed_positions_A": [[-6.04, -4.76, 6.52], [-4.31, -7.88, 7.15], [-6.04, -2.56, 7.28], [-4.31, -5.68, 7.44], [-6.04, -9.07, 7.64], [-4.31, -0.7, 7.74], [-4.31, -3.58, 8.76], [-6.04, -6.24, 9.13], [-6.04, -9.35, 9.78], [-4.31, -0.83, 10.16], [-6.04, -4.28, 10.21], [-4.31, -7.46, 10.54], [-6.04, -2.1, 10.97], [-4.31, -4.92, 11.41], [-4.31, -9.95, 12.21], [-6.04, -7.18, 12.65], [-4.31, -2.51, 13.01], [-6.04, -9.31, 13.46], [-4.31, -5.86, 13.48], [-6.04, -4.3, 13.85], [-6.04, -1.31, 14.59], [-4.31, -8.74, 15.02], [-4.31, -5.76, 15.75], [-6.04, -4.19, 16.13], [-4.31, -0.75, 16.15], [-6.04, -7.54, 16.59], [-4.31, -2.87, 16.95], [-6.04, -0.11, 17.4], [-6.04, -5.13, 18.2], [-4.31, -7.9, 18.64], [-6.04, -2.51, 19.0], [-4.31, -5.77, 19.45], [-6.04, -9.22, 19.47], [-4.31, -0.73, 19.84], [-4.31, -3.72, 20.58], [-6.04, -6.34, 21.01], [-6.04, -9.33, 21.74], [-4.31, -0.83, 22.12], [-6.04, -4.28, 22.14], [-4.31, -7.54, 22.58], [-6.04, -2.15, 22.94], [-4.31, -4.92, 23.39], [-4.3, -9.98, 24.19], [-6.04, -7.2, 24.65], [-4.32, -2.5, 25.0], [-6.03, -9.35, 25.43], [-4.33, -5.85, 25.45], [-6.05, -4.26, 25.81], [-6.0, -1.31, 26.6], [-4.29, -8.78, 26.96], [-4.38, -5.72, 27.71], [-6.09, -4.15, 28.06], [-4.28, -0.74, 28.24], [-6.0, -7.65, 28.43], [-4.41, -2.9, 28.93], [-6.03, -0.07, 29.54], [-2.59, -4.76, 6.52], [-7.76, -7.88, 7.15], [-2.59, -2.56, 7.28], [-7.76, -5.68, 7.44], [-9.49, -9.07, 7.64], [-0.86, -0.7, 7.74], [-7.76, -3.58, 8.76], [-2.59, -6.24, 9.13], [-9.49, -9.35, 9.78], [-0.86, -0.83, 10.16], [-2.59, -4.28, 10.21], [-7.76, -7.46, 10.54], [-2.59, -2.1, 10.97], [-7.76, -4.92, 11.41], [-7.76, -9.95, 12.21], [-2.59, -7.18, 12.65], [-0.86, -2.51, 13.01], [-9.49, -9.31, 13.46], [-7.76, -5.86, 13.48], [-2.59, -4.3, 13.85], [-2.59, -1.31, 14.59], [-7.76, -8.74, 15.02], [-7.76, -5.76, 15.75], [-2.59, -4.19, 16.13], [-0.86, -0.75, 16.15], [-9.49, -7.54, 16.59], [-7.76, -2.87, 16.95], [-2.59, -0.11, 17.4], [-2.59, -5.13, 18.2], [-7.76, -7.9, 18.64], [-2.59, -2.51, 19.0], [-7.76, -5.77, 19.45], [-9.49, -9.22, 19.47], [-0.86, -0.73, 19.84], [-7.76, -3.72, 20.58], [-2.59, -6.34, 21.01], [-9.49, -9.33, 21.74], [-0.86, -0.83, 22.12], [-2.59, -4.28, 22.14], [-7.76, -7.54, 22.58], [-2.59, -2.15, 22.94], [-7.76, -4.92, 23.39], [-7.75, -9.96, 24.18], [-2.59, -7.18, 24.65], [-0.87, -2.51, 25.0], [-9.48, -9.33, 25.44], [-7.77, -5.85, 25.45], [-2.6, -4.28, 25.84], [-2.6, -1.34, 26.62], [-7.75, -8.79, 26.99], [-7.74, -5.73, 27.71], [-2.65, -4.08, 28.09], [-0.8, -0.78, 28.16], [-9.44, -7.45, 28.44], [-7.8, -2.93, 28.8], [-2.51, -0.05, 29.4], [-5.13, -2.66, 47.27], [-6.29, -4.68, 46.54], [-7.43, -2.66, 45.81], [-6.3, -4.68, 44.26], [-7.45, -2.67, 43.54], [-5.15, -2.67, 42.82], [-7.46, -2.67, 41.23], [-5.16, -2.67, 40.52], [-6.31, -4.68, 39.81], [-5.16, -2.67, 38.22], [-6.31, -4.68, 37.51], [-7.46, -2.67, 36.8], [-6.31, -4.66, 35.21], [-7.41, -2.63, 34.47], [-5.09, -2.67, 33.75], [-7.1, -2.46, 32.04], [-4.92, -2.86, 31.26], [-6.14, -4.82, 30.44], [-1.68, -4.67, 47.27], [-2.84, -6.69, 46.54], [-3.98, -4.68, 45.81], [-2.85, -6.69, 44.26], [-4.0, -4.68, 43.54], [-1.7, -4.68, 42.82], [-4.01, -4.68, 41.23], [-1.71, -4.68, 40.52], [-2.86, -6.69, 39.81], [-1.71, -4.68, 38.22], [-2.86, -6.69, 37.51], [-4.01, -4.68, 36.8], [-2.83, -6.65, 35.22], [-3.97, -4.62, 34.51], [-1.69, -4.51, 33.74], [-4.13, -4.84, 32.27], [-8.25, -4.45, 31.45], [-2.57, -5.39, 29.94], [-8.58, -8.7, 47.27], [-6.29, -0.66, 46.54], [-3.98, -8.7, 45.81], [-6.3, -0.65, 44.26], [-4.0, -8.7, 43.54], [-8.6, -8.7, 42.82], [-4.01, -8.7, 41.23], [-8.61, -8.7, 40.52], [-6.31, -0.65, 39.81], [-8.61, -8.7, 38.22], [-6.31, -0.65, 37.51], [-4.01, -8.7, 36.8], [-6.32, -0.65, 35.2], [-4.05, -8.73, 34.54], [-8.7, -8.68, 33.7], [-4.23, -8.85, 32.28], [-8.98, -8.99, 31.4], [-4.22, -7.61, 30.1], [-5.13, -6.68, 47.27], [-6.29, -8.7, 46.54], [-7.43, -6.69, 45.81], [-6.3, -8.7, 44.26], [-7.45, -6.69, 43.54], [-5.15, -6.69, 42.82], [-7.46, -6.69, 41.23], [-5.16, -6.69, 40.52], [-6.31, -8.7, 39.81], [-5.16, -6.69, 38.22], [-6.31, -8.7, 37.51], [-7.46, -6.69, 36.8], [-6.37, -8.74, 35.21], [-7.5, -6.68, 34.54], [-5.16, -6.76, 33.92], [-7.41, -6.41, 32.35], [-5.29, -6.61, 31.69], [-7.66, -7.75, 30.16], [-1.68, -0.65, 47.27], [-2.84, -2.67, 46.54], [-3.98, -0.65, 45.81], [-2.85, -2.67, 44.26], [-4.0, -0.65, 43.54], [-1.7, -0.66, 42.82], [-4.01, -0.65, 41.23], [-1.71, -0.65, 40.52], [-2.86, -2.67, 39.81], [-1.71, -0.65, 38.22], [-2.86, -2.67, 37.51], [-4.01, -0.65, 36.8], [-2.86, -2.65, 35.26], [-4.03, -0.7, 34.47], [-1.78, -0.74, 33.77], [-4.16, -0.59, 32.09], [-1.87, -0.73, 31.44], [-2.74, -2.74, 31.42]], "largest_force_eV_per_A": 0.024}, "notes_on_the_results": {"warnings": ["In the slab of CaF₂, the elements' potentials have shifted from the bulk's by amounts that differ by 0.26 eV, and their mean places its edges.", "The joined cell has rearranged, moving an atom of F in CaF₂ by 3.5 Å, and another search could end elsewhere.", "The crystals have begun to react or mix, and the values include that. These atoms have lost at least half of their shortest bonds to their own crystal, and are bonded to the other: 1 F of CaF₂ (from Ca to Gd)."]}, "run_times": ["structure search with the learned potential PET-MAD and D3 (202 atoms): 462 s on 16 vCPUs (AMD EPYC).", "r²SCAN+rVV10 potentials and edges of a bulk crystal in our DFT code (28 atoms): 7 s on 16 vCPUs (AMD EPYC).", "HSE06 band edges of a bulk crystal in our DFT code (28 atoms): 85 s on 60 vCPUs (AMD EPYC).", "r²SCAN+rVV10 potentials and edges of a bulk crystal in our DFT code (3 atoms): 9 s on 16 vCPUs (Intel Xeon).", "HSE06 band edges of a bulk crystal in our DFT code (3 atoms): 5 s on 16 vCPUs (Intel Xeon).", "r²SCAN+rVV10 relaxation of a slab in our DFT code, 2 runs (112 to 202 atoms): 499 to 3,954 s each on 16 vCPUs (AMD EPYC).", "r²SCAN+rVV10 single point of a slab in our DFT code, 2 runs (112 to 202 atoms): 204 to 695 s each on 16 vCPUs (AMD EPYC).", "r²SCAN+rVV10 relaxation of a slab in our DFT code (90 atoms): 122 s on 16 vCPUs (AMD EPYC).", "r²SCAN+rVV10 single point of a slab in our DFT code (90 atoms): 50 s on 16 vCPUs (Intel Xeon)."]}